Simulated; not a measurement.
{"formula": "Zr5Ru6Ga", "space_group": "Immm", "property": "orbital make-up of the electronic states", "method": {"name": "r²SCAN, with Löwdin's projections of the states", "program": "our DFT code", "known_error": "In our tests on 61 crystals, our DFT code and VASP agreed within 0.05 eV on a centre and 1 point on a share nine times in ten, but another choice of orbitals often changes a share by 10 to 60% of itself, and typically moves a centre by 0.1 eV, or by 0.3 for an early metal's d and 0.7 for a metal's p."}, "notes": ["Our DFT code projects the states on free atoms' orbitals, made orthogonal by Löwdin's method, and our own script averages over energy, so counts and shares are approximate.", "A shell's centre is the mean energy of the middle 80% of its filled states, over all its element's atoms, and its marks are the means around their 10% and 90% points. Its count includes its share of the bonds, so a formally empty shell has one too.", "Energies are from the Fermi level, and states are counted down to −12 eV, or −17 for Zr 4d, Ga 4s and Ga 4p. A shell may have gaps between its marks, so its centre is a mean and needn't be a level. Weight in a distant band can pull a mark far out, and the centre too.", "Densities of states are of both spins, and are converged to about 5%, except beside narrow peaks and in dips. Those at the Fermi level are averaged over about 0.1 eV, so beside a steep edge they take in its tail.", "The rest of the states lies in shells that aren't named, such as most elements' outer s, or in no orbital, as between the atoms. Most metals' empty p shells aren't projected on, so their neighbours' counts and shares take in part of that weight."], "structure": {"cell": {"a": 4.541, "b": 6.46, "c": 13.654}, "sites": [["Zr", "2a", 0, 0, 0], ["Zr", "4i", 0, 0, 0.3431], ["Zr", "4j", 0.5, 0, 0.1695], ["Ru", "4h", 0, 0.254, 0.5], ["Ru", "8l", 0, 0.2495, 0.1666], ["Ga", "2d", 0.5, 0, 0.5]], "relaxed_in": "r²SCAN", "starting_structure": "a guess, made by putting other elements into another crystal's structure, and relaxing or resizing it with learned potentials"}, "values": {"filled_shells": {"Zr 4d": {"electrons_per_atom": 2.9, "centre_eV": -2.79, "lower_mark_eV": -4.3, "upper_mark_eV": -1.0}, "Ru 4d": {"electrons_per_atom": 7.4, "centre_eV": -2.46, "lower_mark_eV": -4.0, "upper_mark_eV": -1.1}, "Ga 4s": {"electrons_per_atom": 1.1, "centre_eV": -7.13, "lower_mark_eV": -8.0, "upper_mark_eV": -2.4}, "Ga 4p": {"electrons_per_atom": 2.2, "centre_eV": -3.34, "lower_mark_eV": -4.9, "upper_mark_eV": -1.0}}, "states_at_the_fermi_level_per_eV_per_atom": 0.21, "mean_states_per_eV_per_atom_in_ranges_from_the_fermi_level": {"−1.5 to 0 eV": 0.77, "−0.3 to 0 eV": 0.29, "0 to 0.3 eV": 0.21, "0 to 1.5 eV": 0.57}, "shares_at_the_fermi_level_percent": {"Ru 4d": 36, "Zr 4d": 30, "Ga 4p": 7, "Ga 4s": 1, "the rest": 25}, "states_at_the_fermi_level_per_eV_per_atom_of_its_element": {"Zr 4d": 0.15, "Ru 4d": 0.15, "Ga 4s": 0.032, "Ga 4p": 0.18}}, "ground_state": {"method": "r²SCAN", "program": "our DFT code", "energy_above_hull_meV_per_atom": 0, "magnetic_order": "none"}, "notes_on_the_results": {"notes": ["Within 1.5 eV of the Fermi level the density of states, per eV and atom and averaged over about 0.1 eV, is highest (1.36) at the lower end of that range. Within 1.5 eV of the Fermi level it is lowest (0.13) at +0.45 eV."]}, "run_times": {"this_property": ["Our DFT code, r²SCAN single point with density of states (12 atoms, 8×8×8 k-mesh, 15×15×15 k-mesh for the density of states): 65 s on 16 vCPUs (AMD EPYC)."]}}